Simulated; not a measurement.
{"material": "P3₂21 SiO₂(10-10) on R-3m Ba₃P₂O₈(0001)", "family": "junctions of semiconductors and insulators", "design": {"substrate": "Ba3P2O8", "film": "SiO2", "fit": 1}, "method": "One abrupt interface between two stoichiometric slabs in vacuum, at 0 K, with the film strained to the substrate. Indices are on the axes of each space group's standard setting. Each crystal was relaxed beforehand in r²SCAN+rVV10 in VASP. The learned potential PET-MAD ranked its faces and endings, and with D3 chose the arrangement, and but for magnetic metals and some other magnets set the film's thinning and inner displacements and each slab's far face, which DFT holds as they are. r²SCAN+rVV10 in our DFT code (PAW, 480 eV, dipole correction) relaxed up to 6 Å on each side of the interface, and the same atoms of each slab alone, for up to three pairs of endings. The values are those of the pair with the highest work of separation less the cost of its two cuts, which is the potential's less what the bare slabs gain in DFT. That pair's bare film is then compared, by its shape, with a table, made once beforehand, of the substrates that this library's calculations relaxed for the same cut of its face. Here the most like of them lies clearly above the lowest in a cell that tiles this one, of those with no more paired anions. So the film is also started from that lowest slab, strained to fit, and relaxed and run in the same way as the search's. It ends 0.63 J/m² lower, so the work of separation, the film's bare levels and the dipole are that film's. The field that carries the film's band edges to the interface in the joined cell is still fitted with the search's own film. Band edges are those of the unstrained bulk crystals in HSE06, plus any spin–orbit shift, lined up by the atoms' potentials in each slab's middle, and followed to the interface along any field there. The spin–orbit shifts of Ba₃P₂O₈ are from r²SCAN in VASP.", "check_against_measurements": {"summary": "The valence offsets were compared with published measurements on 103 pairs, whatever face was measured, and the conduction offsets on 40, many of them derived from measured gaps. They were 0.91 and 0.93 eV off (root mean square). Half of the valence offsets were within 0.38 eV, but 19 missed by over 1 eV, and the worst by 3.9 eV. Sorted afterwards, those with a face that is said to be made neutral by a partly filled plane, or with a warning of a field, did no better than predicting no change, and those with a gap of over 6 eV were about 1.2 eV off. The work and the dipole are unchecked. About a fifth of the library was added after this comparison: most of its magnets, ordered alloys and semimetals, every crystal of over 24 atoms, and those with Pr, Nd or a noble gas.", "properties": {"valence offset": {"bar": "missed, with a mean error in a change of 0.92 eV, against a bar of 0.35 and 1.76 for predicting no change", "least_change_taken_as_resolved": "0.95 eV"}, "conduction offset": {"bar": "missed, with a mean error in a change of 0.70 eV, against a bar of 0.35 and 1.42 for predicting no change", "least_change_taken_as_resolved": "0.95 eV"}}}, "known_limit": "Our DFT code often warns that a k-mesh, which is shifted off Γ, lacks the crystal's symmetry. For 107 bulk crystals with that warning, the HSE06 gaps were within 0.1 eV of VASP's. Its effect on the slabs is untested.", "warnings": ["Nothing tests how far the two crystals would react in time, or whether this interface could be grown. Other faces, endings or oxygen contents can give very different values."], "caution": "Some of these results are doubtful; see the notes after them.", "substrate": {"formula": "Ba3P2O8", "space_group": "R-3m", "lattice_lengths_A": [5.575, 5.575, 20.902], "face": "(0001)", "cells_in_the_ending": 1, "outer_planes_before_relaxing": "Ba, O₃ at 0.5 Å, P at 1.1 Å, BaO₂ at 2.6 Å", "on_the_relaxed_bare_face": "each element's outermost atom lies at a depth of 0.0 Å for Ba, 0.4 Å for O and 0.9 Å for P", "hse06_gap_eV": 7.06, "r2scan_rvv10_gap_without_spin_orbit_coupling_eV": 5.98, "spin_orbit_coupling_included": true, "bare_ionisation_energy_eV": 5.32, "bare_electron_affinity_eV": -1.74}, "film": {"formula": "SiO2", "space_group": "P3_221", "lattice_lengths_A": [4.874, 4.874, 5.383], "face": "(10-10)", "cells_in_the_ending": 1, "outer_planes_before_relaxing": "O, SiO at 0.7 Å, SiO at 1.2 Å, O at 1.9 Å", "on_the_relaxed_bare_face": "each element's outermost atom lies at a depth of 0.0 Å for O and 0.7 Å for Si", "note": "The lattice lengths are the unstrained crystal's, and the bare levels the strained film's.", "hse06_gap_eV": 7.86, "r2scan_rvv10_gap_without_spin_orbit_coupling_eV": 6.59, "spin_orbit_coupling_included": false, "bare_ionisation_energy_eV": 8.99, "bare_electron_affinity_eV": 1.13}, "fit": "2 cells of SiO₂(10-10) on 2 of Ba₃P₂O₈(0001), with [0001] along [1-210], in 53.8 Å² and 168 atoms; the film is strained by +3.6% and −0.9% in the plane and −0.8% along its normal", "values": {"valence_offset_eV": null, "conduction_offset_eV": null, "work_of_separation_J_per_m2": null, "shortest_distance_across_A": null, "interface_dipole_eV": null, "alignment": null}, "standard_errors": {}, "definitions": {"valence_offset_eV": "The film's valence edge less the substrate's.", "conduction_offset_eV": "The film's conduction edge less the substrate's.", "work_of_separation_J_per_m2": "The energy to part the interface into two relaxed slabs, with the film still strained.", "shortest_distance_across_A": "The shortest distance between an atom of the substrate and one of the film.", "interface_dipole_eV": "How far joining raises the film's levels against the substrate's, from where a common vacuum level puts them."}, "search": ["Ba₃P₂O₈ ends, before relaxing and in one cell of its face, in Ba, O₃ at 0.5 Å, P at 1.1 Å, BaO₂ at 2.6 Å", "SiO₂ ends, before relaxing and in one cell of its face, in O, SiO at 0.7 Å, SiO at 1.2 Å, O at 1.9 Å", "SiO₂ is chiral, and the search may have laid it in either hand"], "other_endings": null, "bonding": null, "structure": {"cell_A": [[5.575, 0.0, 0.0], [0.0, 9.656, 0.0], [0.0, 0.0, 56.0]], "symbols": "Ba O O O P O Ba O P O O O Ba Ba O O O P O Ba O P O O O Ba Ba O O O P O Ba O P O O O Ba Ba O O O P O Ba O P O O O Ba Ba O O O P O Ba O P O O O Ba Ba O O O P O Ba O P O O O Ba O Si O O O Si Si O O O Si O O O Si Si O O O Si O O O Si Si O O O Si O O O Si Si O O O Si O O O Si Si O O O Si O O O Si Si O O O Si O O O Si Si O O O Si O O O Si Si O O O Si O O O Si Si O O O Si O O O Si Si O O", "substrate_atoms": 78, "positions_from_the_learned_potential_A": [[2.79, 4.83, 6.85], [4.04, 2.33, 7.29], [1.53, 2.34, 7.28], [2.78, 0.16, 7.28], [2.79, 1.61, 7.82], [2.78, 1.6, 9.36], [0.0, 3.22, 9.32], [2.79, 4.83, 9.38], [2.79, 4.83, 10.92], [1.53, 4.1, 11.44], [4.05, 4.1, 11.44], [0.0, 1.45, 11.44], [2.79, 1.61, 11.98], [5.58, 3.22, 13.7], [1.26, 0.73, 14.24], [4.32, 0.73, 14.24], [2.79, 3.37, 14.24], [2.79, 4.83, 14.77], [0.0, 0.0, 16.31], [2.79, 1.61, 16.32], [5.58, 3.22, 16.34], [-0.0, 3.22, 17.87], [4.32, 2.49, 18.41], [1.26, 2.49, 18.41], [0.0, 4.67, 18.41], [0.0, 0.0, 18.95], [2.79, 1.61, 20.67], [1.24, 3.94, 21.16], [4.29, 3.95, 21.15], [5.55, 1.77, 21.14], [5.55, 3.22, 21.69], [5.53, 3.2, 23.22], [0.05, 0.04, 23.32], [2.65, 1.61, 23.24], [2.73, 1.62, 24.79], [1.52, 0.89, 25.39], [4.02, 0.92, 25.25], [2.74, 3.07, 25.31], [5.47, 3.22, 25.88], [0.0, 9.65, 6.85], [1.26, 7.16, 7.29], [4.32, 7.17, 7.28], [5.57, 4.99, 7.28], [5.57, 6.44, 7.82], [5.57, 6.43, 9.36], [2.79, 8.05, 9.32], [0.0, 9.65, 9.38], [0.0, 0.0, 10.92], [4.32, 8.93, 11.44], [1.26, 8.93, 11.44], [2.79, 6.28, 11.44], [0.0, 6.44, 11.98], [2.79, 8.05, 13.7], [4.05, 5.56, 14.24], [1.53, 5.56, 14.24], [5.58, 8.2, 14.24], [-0.0, 9.66, 14.77], [2.79, 4.83, 16.31], [5.58, 6.44, 16.32], [2.79, 8.05, 16.34], [2.79, 8.05, 17.87], [1.53, 7.32, 18.41], [4.05, 7.32, 18.41], [2.79, 9.5, 18.41], [2.79, 4.83, 18.95], [5.58, 6.44, 20.67], [4.07, 8.78, 21.13], [1.55, 8.78, 21.16], [2.81, 6.59, 21.14], [2.82, 8.05, 21.67], [2.86, 8.05, 23.2], [2.72, 4.82, 23.32], [0.19, 6.36, 23.23], [0.06, 6.42, 24.77], [4.34, 5.73, 25.23], [1.26, 5.7, 25.43], [0.05, 7.89, 25.24], [2.89, 8.06, 25.81], [0.2, 7.64, 49.15], [4.97, 2.15, 48.06], [3.49, 7.41, 47.59], [5.46, 0.96, 47.08], [2.2, 9.44, 46.46], [2.87, 8.0, 46.22], [1.04, 0.78, 45.95], [1.71, 7.04, 45.64], [4.11, 8.07, 45.17], [0.34, 0.26, 44.6], [4.73, 8.99, 44.0], [3.52, 0.24, 43.42], [5.39, 8.06, 42.86], [2.21, 7.05, 42.28], [2.87, 0.77, 42.04], [1.01, 8.01, 41.77], [1.67, 9.46, 41.54], [4.08, 0.81, 40.96], [0.36, 7.49, 40.4], [4.73, 1.74, 39.82], [3.53, 7.49, 39.24], [5.39, 0.82, 38.67], [2.21, 9.46, 38.09], [2.87, 8.01, 37.86], [1.01, 0.77, 37.58], [1.67, 7.05, 37.35], [4.08, 8.06, 36.77], [0.36, 0.25, 36.21], [4.73, 8.99, 35.63], [3.53, 0.25, 35.05], [5.39, 8.06, 34.48], [2.21, 7.05, 33.9], [2.87, 0.77, 33.67], [1.02, 8.02, 33.42], [1.68, 9.47, 33.13], [4.06, 0.85, 32.55], [0.38, 7.48, 32.01], [4.67, 1.85, 31.45], [3.53, 7.46, 30.84], [5.37, 0.95, 30.23], [2.19, 9.49, 30.04], [3.0, 8.15, 29.46], [1.26, 1.03, 29.68], [1.65, 7.2, 29.07], [3.97, 8.36, 28.3], [0.2, 2.81, 49.15], [4.97, 6.97, 48.06], [3.49, 2.58, 47.59], [5.46, 5.79, 47.08], [2.2, 4.61, 46.46], [2.87, 3.17, 46.22], [1.04, 5.61, 45.95], [1.71, 2.21, 45.64], [4.11, 3.24, 45.17], [0.34, 5.08, 44.6], [4.73, 4.16, 44.0], [3.52, 5.07, 43.42], [5.39, 3.23, 42.86], [2.21, 2.22, 42.28], [2.87, 5.6, 42.04], [1.01, 3.18, 41.77], [1.67, 4.64, 41.54], [4.08, 5.64, 40.96], [0.36, 2.66, 40.4], [4.73, 6.57, 39.82], [3.53, 2.66, 39.24], [5.39, 5.64, 38.67], [2.21, 4.64, 38.09], [2.87, 3.18, 37.86], [1.01, 5.6, 37.58], [1.67, 2.22, 37.35], [4.08, 3.23, 36.77], [0.36, 5.07, 36.21], [4.73, 4.16, 35.63], [3.53, 5.07, 35.05], [5.39, 3.23, 34.48], [2.21, 2.22, 33.9], [2.87, 5.6, 33.67], [1.02, 3.2, 33.42], [1.68, 4.64, 33.12], [4.08, 5.63, 32.58], [0.36, 2.69, 32.01], [4.72, 6.6, 31.47], [3.47, 2.72, 30.83], [5.41, 5.62, 30.31], [2.25, 4.64, 29.58], [3.15, 3.25, 29.29], [1.23, 5.79, 29.6], [1.83, 2.25, 28.88], [4.37, 3.37, 28.38]], "relaxed_positions_A": [[2.79, 4.83, 6.85], [4.04, 2.33, 7.29], [1.53, 2.34, 7.28], [2.78, 0.16, 7.28], [2.79, 1.61, 7.82], [2.78, 1.6, 9.36], [0.0, 3.22, 9.32], [2.79, 4.83, 9.38], [2.79, 4.83, 10.92], [1.53, 4.1, 11.44], [4.05, 4.1, 11.44], [0.0, 1.45, 11.44], [2.79, 1.61, 11.98], [5.58, 3.22, 13.7], [1.26, 0.73, 14.24], [4.32, 0.73, 14.24], [2.79, 3.37, 14.24], [2.79, 4.83, 14.77], [0.0, 0.0, 16.31], [2.79, 1.61, 16.32], [5.58, 3.22, 16.34], [0.0, 3.22, 17.87], [4.32, 2.49, 18.41], [1.26, 2.49, 18.41], [0.0, 4.67, 18.41], [0.0, 0.0, 18.95], [2.79, 1.61, 20.67], [1.25, 3.97, 21.3], [4.32, 3.97, 21.17], [5.58, 1.76, 21.18], [5.55, 3.2, 21.75], [5.42, 3.15, 23.27], [-0.01, 0.07, 23.38], [2.64, 1.56, 23.25], [2.7, 1.59, 24.8], [1.48, 0.85, 25.38], [3.99, 0.88, 25.27], [2.7, 3.04, 25.32], [5.48, 3.07, 26.04], [0.0, 9.65, 6.85], [1.26, 7.16, 7.29], [4.32, 7.17, 7.28], [5.57, 4.99, 7.28], [5.57, 6.44, 7.82], [5.57, 6.43, 9.36], [2.79, 8.05, 9.32], [0.0, 9.65, 9.38], [0.0, 0.0, 10.92], [4.32, 8.93, 11.44], [1.26, 8.93, 11.44], [2.79, 6.28, 11.44], [0.0, 6.44, 11.98], [2.79, 8.05, 13.7], [4.05, 5.56, 14.24], [1.53, 5.56, 14.24], [5.58, 8.2, 14.24], [0.0, 9.66, 14.77], [2.79, 4.83, 16.31], [5.58, 6.44, 16.32], [2.79, 8.05, 16.34], [2.79, 8.05, 17.87], [1.53, 7.32, 18.41], [4.05, 7.32, 18.41], [2.79, 9.5, 18.41], [2.79, 4.83, 18.95], [5.58, 6.44, 20.67], [4.08, 8.74, 21.18], [1.54, 8.69, 21.31], [2.83, 6.54, 21.19], [2.84, 7.99, 21.75], [2.98, 7.92, 23.28], [2.9, 4.76, 23.43], [0.91, 5.62, 24.79], [-0.02, 6.31, 25.76], [4.14, 5.79, 25.65], [0.51, 5.77, 27.22], [0.08, 7.82, 25.71], [2.84, 8.17, 26.0], [0.19, 7.81, 48.81], [4.96, 2.31, 47.72], [3.49, 7.58, 47.25], [5.46, 1.13, 46.74], [2.2, 9.61, 46.12], [2.87, 8.17, 45.87], [1.04, 0.95, 45.61], [1.71, 7.21, 45.29], [4.11, 8.24, 44.83], [0.34, 0.42, 44.26], [4.73, 9.16, 43.66], [3.52, 0.41, 43.08], [5.38, 8.23, 42.52], [2.21, 7.22, 41.94], [2.87, 0.94, 41.7], [1.01, 8.18, 41.43], [1.67, 9.63, 41.19], [4.07, 0.98, 40.62], [0.35, 7.66, 40.05], [4.73, 1.91, 39.47], [3.52, 7.66, 38.89], [5.38, 0.98, 38.33], [2.21, 9.63, 37.75], [2.87, 8.18, 37.51], [1.01, 0.94, 37.24], [1.67, 7.22, 37.01], [4.07, 8.22, 36.43], [0.35, 0.41, 35.86], [4.73, 9.15, 35.28], [3.52, 0.41, 34.7], [5.38, 8.23, 34.14], [2.21, 7.22, 33.56], [2.87, 0.94, 33.32], [1.01, 8.17, 33.05], [1.66, 9.63, 32.83], [4.04, 1.05, 32.22], [0.38, 7.61, 31.69], [4.56, 2.1, 31.11], [3.49, 7.74, 30.73], [5.21, 1.2, 29.9], [2.06, 9.72, 29.9], [2.92, 8.37, 29.34], [1.15, 1.23, 29.46], [1.69, 7.44, 28.79], [3.94, 8.72, 28.23], [0.19, 2.98, 48.81], [4.96, 7.14, 47.72], [3.49, 2.75, 47.25], [5.46, 5.96, 46.74], [2.2, 4.78, 46.12], [2.87, 3.34, 45.87], [1.04, 5.78, 45.61], [1.71, 2.38, 45.29], [4.11, 3.41, 44.83], [0.34, 5.25, 44.26], [4.73, 4.33, 43.66], [3.52, 5.23, 43.08], [5.38, 3.4, 42.52], [2.21, 2.39, 41.94], [2.87, 5.77, 41.7], [1.01, 3.35, 41.43], [1.67, 4.8, 41.19], [4.07, 5.81, 40.62], [0.35, 2.83, 40.05], [4.73, 6.74, 39.47], [3.52, 2.83, 38.89], [5.38, 5.81, 38.33], [2.21, 4.8, 37.75], [2.87, 3.35, 37.51], [1.01, 5.77, 37.24], [1.67, 2.39, 37.01], [4.07, 3.4, 36.43], [0.35, 5.24, 35.86], [4.73, 4.33, 35.28], [3.52, 5.24, 34.7], [5.38, 3.4, 34.14], [2.21, 2.39, 33.56], [2.87, 5.77, 33.32], [1.01, 3.36, 33.06], [1.66, 4.81, 32.82], [4.08, 5.77, 32.23], [0.31, 2.87, 31.66], [4.71, 6.76, 31.1], [3.32, 2.98, 30.6], [5.29, 5.95, 29.82], [2.04, 4.88, 29.21], [2.94, 3.54, 29.06], [0.96, 6.0, 28.76], [1.72, 2.41, 28.61], [4.2, 3.5, 28.17]], "largest_force_eV_per_A": 0.07}, "notes_on_the_results": {"warnings": ["The joined cell has rearranged, moving an atom of O in Ba₃P₂O₈ by 2.0 Å, and another search could end elsewhere.", "Alone, the slab of SiO₂ has rearranged, moving an atom of O by 2.6 Å. Its bare levels are that slab's, and the work is measured against it.", "The joined cell is the search's own, and wasn't started again from the lower bare film, so it may not be the lowest. A lower one would have a higher work, and could have another line-up and dipole.", "The comparison with measurements had each search's own bare slabs and joined cell, so it doesn't test a work that is found this way."], "why_null": "Values of valence_offset_eV, conduction_offset_eV, work_of_separation_J_per_m2, shortest_distance_across_A, interface_dipole_eV, alignment, other_endings and bonding that aren't known to be sound are left out."}, "run_times": ["structure search with the learned potential PET-MAD and D3 (168 atoms): 442 s on 16 vCPUs (AMD EPYC).", "r²SCAN+rVV10 potentials and edges of a bulk crystal in our DFT code, 2 runs (9 to 13 atoms): 5 to 8 s each on 16 vCPUs (AMD EPYC).", "HSE06 band edges of a bulk crystal in our DFT code, 2 runs (9 to 13 atoms): 16 to 21 s each on 16 vCPUs (AMD EPYC, Intel Xeon).", "r²SCAN+rVV10 relaxation of a slab in our DFT code, 5 runs (78 to 168 atoms): 41 to 1,159 s each on 16 vCPUs (AMD EPYC, Intel Xeon).", "r²SCAN+rVV10 single point of a slab in our DFT code, 5 runs (78 to 168 atoms): 31 to 155 s each on 16 vCPUs (Intel Xeon).", "r²SCAN+rVV10 relaxation of the film that starts from the table's slab in our DFT code (90 atoms): 268 s on 16 vCPUs (Intel Xeon).", "r²SCAN+rVV10 single point of the film that starts from the table's slab in our DFT code (90 atoms): 74 s on 16 vCPUs (Intel Xeon).", "HSE06 band edges of Ba₃P₂O₈, at listed points and over the zone, in our DFT code (13 atoms): 19 s on 16 vCPUs (AMD EPYC).", "HSE06 band edges of SiO₂, at listed points and over the zone, in our DFT code (9 atoms): 8 s on 16 vCPUs (AMD EPYC)."]}